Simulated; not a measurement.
{"material": "Pnma Ca₂SiO₄(100) on Fm-3m RbH(110)", "family": "junctions of semiconductors and insulators", "design": {"substrate": "RbH", "film": "Ca2SiO4", "fit": 1}, "method": "One abrupt interface between two stoichiometric slabs in vacuum, at 0 K, with the film strained to the substrate. Indices are on the axes of each space group's standard setting. Each crystal was relaxed beforehand in r²SCAN+rVV10 in VASP. The learned potential PET-MAD ranked its faces and endings, and with D3 chose the arrangement, and but for magnetic metals and some other magnets set the film's thinning and inner displacements and each slab's far face, which DFT holds as they are. r²SCAN+rVV10 in our DFT code (PAW, 480 eV, dipole correction) relaxed up to 6 Å on each side of the interface, and the same atoms of each slab alone, for up to three pairs of endings. The values are those of the pair with the highest work of separation less the cost of its two cuts, which is the potential's less what the bare slabs gain in DFT. Band edges are those of the unstrained bulk crystals in HSE06, plus any spin–orbit shift from r²SCAN in VASP, lined up by the atoms' potentials in each slab's middle, and followed to the interface along any field there.", "check_against_measurements": {"summary": "The valence offsets were compared with published measurements on 103 pairs, whatever face was measured, and the conduction offsets on 40, many of them derived from measured gaps. They were 0.91 and 0.93 eV off (root mean square). Half of the valence offsets were within 0.38 eV, but 19 missed by over 1 eV, and the worst by 3.9 eV. Sorted afterwards, those with a face that is said to be made neutral by a partly filled plane, or with a warning of a field, did no better than predicting no change, and those with a gap of over 6 eV were about 1.2 eV off. The work and the dipole are unchecked. About a fifth of the library was added after this comparison: most of its magnets, ordered alloys and semimetals, every crystal of over 24 atoms, and those with Pr, Nd or a noble gas.", "properties": {"valence offset": {"bar": "missed, with a mean error in a change of 0.92 eV, against a bar of 0.35 and 1.76 for predicting no change", "least_change_taken_as_resolved": "0.95 eV"}, "conduction offset": {"bar": "missed, with a mean error in a change of 0.70 eV, against a bar of 0.35 and 1.42 for predicting no change", "least_change_taken_as_resolved": "0.95 eV"}}}, "known_limit": "Our DFT code often warns that a k-mesh, which is shifted off Γ, lacks the crystal's symmetry. For 107 bulk crystals with that warning, the HSE06 gaps were within 0.1 eV of VASP's. Its effect on the slabs is untested.", "warnings": ["Only those faces of Ca₂SiO₄ that have small cells were tried, so it may have one of lower energy.", "Nothing tests how far the two crystals would react in time, or whether this interface could be grown. Other faces, endings or oxygen contents can give very different values."], "caution": "Some of these results are doubtful; see the notes after them.", "substrate": {"formula": "RbH", "space_group": "Fm-3m", "lattice_lengths_A": [5.961, 5.961, 5.961], "face": "(110)", "cells_in_the_ending": 1, "outer_planes_before_relaxing": "RbH, RbH at 2.1 Å", "on_the_relaxed_bare_face": "each element's outermost atom lies at a depth of 0.0 Å for Rb and 0.2 Å for H", "hse06_gap_eV": 3.9, "r2scan_rvv10_gap_without_spin_orbit_coupling_eV": 3.24, "spin_orbit_coupling_included": true, "bare_ionisation_energy_eV": 3.93, "bare_electron_affinity_eV": 0.02}, "film": {"formula": "Ca2SiO4", "space_group": "Pnma", "lattice_lengths_A": [11.174, 6.745, 5.072], "face": "(100)", "cells_in_the_ending": 1, "outer_planes_before_relaxing": "Ca, O₂ at 0.6 Å, SiO at 1.4 Å, O at 2.0 Å", "on_the_relaxed_bare_face": "each element's outermost atom lies at a depth of 0.0 Å for Ca, 0.3 Å for O and 1.0 Å for Si", "note": "The lattice lengths are the unstrained crystal's, and the bare levels the strained film's.", "hse06_gap_eV": 5.93, "r2scan_rvv10_gap_without_spin_orbit_coupling_eV": 4.7, "spin_orbit_coupling_included": false, "bare_ionisation_energy_eV": 5.54, "bare_electron_affinity_eV": -0.39}, "fit": "3 cells of Ca₂SiO₄(100) on 4 of RbH(110), with [01-1] along [1-10], in 100.5 Å² and 240 atoms; the film is strained by +2.0% and −4.0% in the plane and +1.2% along its normal", "values": {"valence_offset_eV": -1.62, "conduction_offset_eV": 0.41, "work_of_separation_J_per_m2": 0.86, "shortest_distance_across_A": 2.17, "interface_dipole_eV": 0.0, "alignment": "straddling (type I), with the lower conduction edge in RbH and the higher valence edge in RbH"}, "standard_errors": {}, "definitions": {"valence_offset_eV": "The film's valence edge less the substrate's.", "conduction_offset_eV": "The film's conduction edge less the substrate's.", "work_of_separation_J_per_m2": "The energy to part the interface into two relaxed slabs, with the film still strained.", "shortest_distance_across_A": "The shortest distance between an atom of the substrate and one of the film.", "interface_dipole_eV": "How far joining raises the film's levels against the substrate's, from where a common vacuum level puts them."}, "search": ["the learned potential PET-MAD, with D3's dispersion, relaxed 32 placings, and has a work of separation of 0.96 J/m² for this one", "RbH ends, before relaxing and in one cell of its face, in RbH, RbH at 2.1 Å", "Ca₂SiO₄ ends, before relaxing and in one cell of its face, in Ca, O₂ at 0.6 Å, SiO at 1.4 Å, O at 2.0 Å"], "other_endings": [], "bonding": "shortest distance across 2.17 Å (Ca–H, the film's atom first); contacts within 1.17 times their covalent radii and 0.7 Å of both atoms' shortest: Ca–H 3.0 per nm² at 2.17–2.36 Å, O–Rb 10.0 per nm² at 2.69–3.30 Å, Si–Rb 3.0 per nm² at 3.31–3.51 Å", "structure": {"cell_A": [[8.43, 0.0, 0.0], [0.0, 11.921, 0.0], [0.0, 0.0, 53.76]], "symbols": "Rb H Rb H Rb H Rb H Rb H Rb H Rb H Rb H Rb H Rb H Rb H Rb H Rb H Rb H Rb H Rb H Rb H Rb H Rb H Rb H Rb H Rb H Rb H Rb H Rb H Rb H Rb H Rb H Rb H Rb H Rb H Rb H Rb H Rb H Rb H Rb H Ca O O Si O O Ca Ca O O Si O O Ca Ca O O Si O O Ca Ca O O Si O O Ca Ca O O Si O O Ca Ca O O Si O O Ca Ca O O Si O O Ca Ca O O Si O O Ca Ca O O Si O O Ca Ca O O Si O O Ca Ca O O Si O O Ca Ca O O Si O O Ca Ca O O Si O O Ca Ca O O Si O O Ca Ca O O Si O O Ca Ca O O Si O O Ca Ca O O Si O O Ca Ca O O Si O O Ca Ca O O Si O O Ca Ca O O Si O O Ca Ca O O Si O O Ca Ca O O Si O O Ca Ca O O Si O O Ca Ca O O Si O O Ca", "substrate_atoms": 72, "positions_from_the_learned_potential_A": [[8.43, 11.92, 6.87], [0.0, 2.98, 7.04], [2.12, 2.99, 8.96], [2.1, 5.96, 8.84], [8.41, 5.96, 11.04], [8.43, 2.98, 11.11], [2.11, 2.98, 13.16], [2.11, 0.0, 13.16], [0.0, 0.0, 15.26], [0.0, 2.98, 15.26], [2.11, 2.98, 17.37], [2.11, 5.96, 17.37], [8.36, 0.11, 19.62], [8.38, 2.97, 19.34], [2.16, 2.96, 21.41], [2.24, 0.18, 21.37], [7.57, 1.09, 24.28], [0.03, 3.28, 22.86], [8.43, 5.96, 6.87], [0.0, 8.94, 7.04], [2.12, 8.95, 8.96], [2.1, 11.92, 8.84], [8.41, 11.92, 11.04], [8.43, 8.94, 11.11], [2.11, 8.94, 13.16], [2.11, 5.96, 13.16], [0.0, 5.96, 15.26], [0.0, 8.94, 15.26], [2.11, 8.94, 17.37], [2.11, 11.92, 17.37], [8.37, 5.88, 19.57], [0.01, 8.97, 19.39], [2.06, 9.31, 21.29], [2.05, 6.31, 21.46], [0.7, 5.56, 24.22], [0.69, 9.76, 23.59], [4.21, 11.92, 6.87], [4.22, 2.98, 7.04], [6.33, 2.99, 8.96], [6.32, 5.96, 8.84], [4.2, 5.96, 11.04], [4.21, 2.98, 11.11], [6.32, 2.98, 13.16], [6.32, 0.0, 13.16], [4.21, 0.0, 15.26], [4.21, 2.98, 15.26], [6.32, 2.98, 17.37], [6.32, 5.96, 17.37], [4.34, 0.02, 19.54], [4.24, 3.06, 19.37], [6.18, 3.06, 21.55], [6.21, 11.71, 21.76], [4.33, 9.87, 24.27], [4.15, 3.37, 24.08], [4.21, 5.96, 6.87], [4.22, 8.94, 7.04], [6.33, 8.95, 8.96], [6.32, 11.92, 8.84], [4.2, 11.92, 11.04], [4.21, 8.94, 11.11], [6.32, 8.94, 13.16], [6.32, 5.96, 13.16], [4.21, 5.96, 15.26], [4.21, 8.94, 15.26], [6.32, 8.94, 17.37], [6.32, 11.92, 17.37], [4.19, 6.03, 19.32], [4.37, 8.94, 19.65], [6.85, 8.83, 21.75], [6.1, 5.98, 21.38], [4.05, 6.2, 23.2], [6.67, 7.3, 24.52], [4.39, 9.46, 46.89], [0.06, 11.7, 46.57], [2.33, 10.09, 46.57], [1.52, 11.35, 45.89], [2.44, 0.73, 45.71], [5.14, 10.52, 45.2], [1.66, 8.69, 44.77], [7.39, 10.6, 44.77], [1.14, 10.82, 44.35], [3.82, 8.65, 43.81], [4.75, 9.97, 43.67], [6.18, 9.71, 42.93], [4.03, 11.23, 42.93], [1.77, 11.72, 42.36], [3.19, 7.75, 41.65], [8.26, 11.24, 41.02], [1.99, 9.73, 41.01], [0.54, 9.97, 40.27], [2.41, 0.71, 40.23], [5.4, 10.88, 39.61], [3.15, 10.68, 39.17], [0.34, 0.75, 39.17], [0.9, 10.48, 38.73], [3.88, 8.73, 38.12], [5.76, 11.39, 38.07], [6.47, 10.12, 37.33], [4.31, 11.63, 37.33], [3.11, 1.68, 36.7], [4.51, 9.63, 35.99], [0.1, 11.63, 35.36], [2.26, 10.12, 35.36], [1.54, 11.39, 34.62], [2.48, 0.78, 34.58], [5.12, 10.48, 33.96], [1.74, 8.69, 33.52], [7.37, 10.68, 33.52], [1.18, 10.88, 33.08], [3.82, 8.66, 32.46], [4.76, 9.97, 32.42], [6.2, 9.73, 31.68], [4.04, 11.24, 31.67], [1.79, 11.73, 31.04], [3.19, 7.76, 30.35], [8.25, 11.22, 29.71], [1.95, 9.7, 29.68], [0.51, 9.95, 28.95], [2.44, 0.71, 28.92], [5.32, 10.83, 28.31], [3.11, 10.65, 27.85], [0.34, 0.73, 27.91], [0.86, 10.46, 27.4], [3.81, 8.75, 26.76], [5.71, 11.44, 26.82], [6.45, 10.21, 26.02], [4.28, 11.84, 26.08], [3.17, 1.82, 25.58], [7.2, 1.51, 46.89], [2.86, 3.75, 46.57], [5.14, 2.14, 46.57], [4.32, 3.4, 45.89], [5.25, 4.7, 45.71], [7.95, 2.57, 45.2], [4.47, 0.74, 44.77], [1.77, 2.65, 44.77], [3.95, 2.87, 44.35], [6.63, 0.71, 43.81], [7.56, 2.02, 43.67], [0.56, 1.76, 42.93], [6.84, 3.28, 42.93], [4.58, 3.77, 42.36], [6.0, 11.73, 41.65], [2.64, 3.3, 41.02], [4.8, 1.78, 41.01], [3.35, 2.02, 40.27], [5.22, 4.68, 40.23], [8.21, 2.94, 39.61], [5.96, 2.73, 39.17], [3.15, 4.72, 39.17], [3.71, 2.53, 38.73], [6.69, 0.78, 38.12], [0.14, 3.44, 38.07], [0.85, 2.17, 37.33], [7.12, 3.68, 37.33], [5.92, 5.65, 36.7], [7.32, 1.68, 35.99], [2.91, 3.68, 35.36], [5.07, 2.17, 35.36], [4.35, 3.44, 34.62], [5.29, 4.75, 34.58], [7.93, 2.53, 33.96], [4.55, 0.75, 33.52], [1.75, 2.73, 33.52], [3.99, 2.94, 33.08], [6.63, 0.71, 32.46], [7.57, 2.02, 32.42], [0.58, 1.78, 31.68], [6.85, 3.29, 31.67], [4.6, 3.78, 31.04], [5.99, 11.71, 30.34], [2.65, 3.29, 29.74], [4.8, 1.76, 29.75], [3.37, 2.02, 29.0], [5.25, 4.69, 28.92], [8.24, 2.88, 28.35], [6.03, 2.71, 27.96], [3.14, 4.74, 27.93], [3.77, 2.59, 27.49], [6.68, 0.78, 26.98], [0.2, 3.4, 26.82], [1.01, 2.15, 26.12], [7.2, 3.72, 26.1], [5.88, 5.47, 25.74], [1.58, 5.49, 46.89], [5.67, 7.73, 46.57], [7.95, 6.11, 46.57], [7.13, 7.38, 45.89], [8.06, 8.68, 45.71], [2.33, 6.55, 45.2], [7.28, 4.72, 44.77], [4.58, 6.63, 44.77], [6.76, 6.85, 44.35], [1.01, 4.68, 43.81], [1.94, 5.99, 43.67], [3.37, 5.73, 42.93], [1.22, 7.25, 42.93], [7.39, 7.74, 42.36], [0.38, 3.78, 41.65], [5.45, 7.27, 41.02], [7.61, 5.76, 41.01], [6.16, 6.0, 40.27], [8.03, 8.66, 40.23], [2.59, 6.91, 39.61], [0.34, 6.71, 39.17], [5.96, 8.69, 39.17], [6.52, 6.5, 38.73], [1.07, 4.76, 38.12], [2.95, 7.41, 38.07], [3.66, 6.14, 37.33], [1.5, 7.65, 37.33], [0.3, 9.63, 36.7], [1.7, 5.66, 35.99], [5.72, 7.65, 35.36], [7.88, 6.14, 35.36], [7.16, 7.41, 34.62], [8.1, 8.73, 34.58], [2.31, 6.5, 33.96], [7.36, 4.72, 33.52], [4.56, 6.7, 33.52], [6.8, 6.91, 33.08], [1.01, 4.68, 32.46], [1.95, 6.0, 32.42], [3.39, 5.76, 31.68], [1.23, 7.27, 31.67], [7.41, 7.75, 31.04], [0.39, 3.76, 30.37], [5.44, 7.28, 29.73], [7.6, 5.74, 29.78], [6.17, 6.0, 29.03], [8.0, 8.64, 28.87], [2.63, 6.92, 28.29], [0.39, 6.65, 27.97], [5.86, 8.68, 27.83], [6.57, 6.51, 27.5], [1.1, 4.72, 26.95], [2.93, 7.4, 26.73], [3.75, 6.15, 26.03], [1.46, 7.63, 26.05], [0.04, 9.29, 25.62]], "relaxed_positions_A": [[8.43, 11.92, 6.87], [0.0, 2.98, 7.04], [2.12, 2.99, 8.96], [2.1, 5.96, 8.84], [8.41, 5.96, 11.04], [8.43, 2.98, 11.11], [2.11, 2.98, 13.16], [2.11, 0.0, 13.16], [0.0, 0.0, 15.26], [0.0, 2.98, 15.26], [2.11, 2.98, 17.37], [2.11, 5.96, 17.37], [8.38, 0.08, 19.58], [8.39, 2.97, 19.39], [2.15, 2.92, 21.39], [2.24, 0.15, 21.38], [7.51, 1.12, 24.31], [0.05, 3.28, 22.95], [8.43, 5.96, 6.87], [0.0, 8.94, 7.04], [2.12, 8.95, 8.96], [2.1, 11.92, 8.84], [8.41, 11.92, 11.04], [8.43, 8.94, 11.11], [2.11, 8.94, 13.16], [2.11, 5.96, 13.16], [0.0, 5.96, 15.26], [0.0, 8.94, 15.26], [2.11, 8.94, 17.37], [2.11, 11.92, 17.37], [8.38, 5.89, 19.55], [0.02, 8.98, 19.43], [2.05, 9.3, 21.31], [2.02, 6.29, 21.51], [0.76, 5.55, 24.24], [0.79, 9.93, 23.69], [4.21, 11.92, 6.87], [4.22, 2.98, 7.04], [6.33, 2.99, 8.96], [6.32, 5.96, 8.84], [4.2, 5.96, 11.04], [4.21, 2.98, 11.11], [6.32, 2.98, 13.16], [6.32, 0.0, 13.16], [4.21, 0.0, 15.26], [4.21, 2.98, 15.26], [6.32, 2.98, 17.37], [6.32, 5.96, 17.37], [4.34, 0.02, 19.53], [4.24, 3.06, 19.41], [6.24, 3.04, 21.51], [6.22, 11.76, 21.81], [4.32, 9.85, 24.28], [4.22, 3.4, 24.2], [4.21, 5.96, 6.87], [4.22, 8.94, 7.04], [6.33, 8.95, 8.96], [6.32, 11.92, 8.84], [4.2, 11.92, 11.04], [4.21, 8.94, 11.11], [6.32, 8.94, 13.16], [6.32, 5.96, 13.16], [4.21, 5.96, 15.26], [4.21, 8.94, 15.26], [6.32, 8.94, 17.37], [6.32, 11.92, 17.37], [4.19, 6.03, 19.32], [4.37, 8.95, 19.69], [6.83, 8.83, 21.72], [6.12, 5.98, 21.4], [4.06, 6.16, 23.18], [6.7, 7.29, 24.54], [4.38, 9.45, 46.91], [0.05, 11.69, 46.58], [2.32, 10.08, 46.58], [1.51, 11.34, 45.9], [2.43, 0.72, 45.72], [5.13, 10.51, 45.21], [1.65, 8.68, 44.78], [7.38, 10.59, 44.78], [1.13, 10.81, 44.36], [3.81, 8.64, 43.82], [4.74, 9.96, 43.68], [6.17, 9.7, 42.94], [4.02, 11.22, 42.94], [1.76, 11.71, 42.37], [3.19, 7.74, 41.66], [8.25, 11.23, 41.03], [1.98, 9.72, 41.02], [0.53, 9.96, 40.28], [2.4, 0.7, 40.24], [5.39, 10.87, 39.62], [3.14, 10.67, 39.18], [0.33, 0.74, 39.18], [0.89, 10.47, 38.75], [3.88, 8.72, 38.13], [5.75, 11.38, 38.09], [6.46, 10.11, 37.34], [4.3, 11.62, 37.34], [3.1, 1.67, 36.71], [4.5, 9.62, 36.01], [0.09, 11.62, 35.37], [2.25, 10.11, 35.37], [1.53, 11.38, 34.63], [2.47, 0.77, 34.59], [5.11, 10.47, 33.97], [1.73, 8.68, 33.53], [7.36, 10.67, 33.53], [1.17, 10.87, 33.09], [3.81, 8.65, 32.47], [4.75, 9.96, 32.43], [6.19, 9.72, 31.69], [4.03, 11.23, 31.68], [1.78, 11.72, 31.05], [3.18, 7.75, 30.35], [8.24, 11.21, 29.73], [1.95, 9.69, 29.7], [0.5, 9.94, 28.96], [2.43, 0.7, 28.94], [5.3, 10.81, 28.33], [3.1, 10.65, 27.86], [0.33, 0.72, 27.92], [0.85, 10.45, 27.42], [3.81, 8.74, 26.8], [5.7, 11.42, 26.85], [6.44, 10.2, 26.05], [4.28, 11.82, 26.11], [3.15, 1.8, 25.57], [7.19, 1.5, 46.91], [2.86, 3.74, 46.58], [5.13, 2.13, 46.58], [4.32, 3.39, 45.9], [5.24, 4.69, 45.72], [7.94, 2.56, 45.21], [4.46, 0.73, 44.78], [1.76, 2.64, 44.78], [3.94, 2.86, 44.36], [6.62, 0.7, 43.82], [7.55, 2.01, 43.68], [0.55, 1.75, 42.94], [6.83, 3.27, 42.94], [4.57, 3.76, 42.37], [5.99, 11.72, 41.66], [2.63, 3.29, 41.03], [4.79, 1.77, 41.02], [3.34, 2.02, 40.28], [5.21, 4.68, 40.24], [8.2, 2.93, 39.62], [5.95, 2.72, 39.18], [3.14, 4.71, 39.18], [3.7, 2.52, 38.75], [6.68, 0.77, 38.13], [0.13, 3.43, 38.09], [0.84, 2.16, 37.34], [7.11, 3.67, 37.34], [5.91, 5.64, 36.71], [7.31, 1.67, 36.01], [2.9, 3.67, 35.37], [5.06, 2.16, 35.37], [4.34, 3.43, 34.63], [5.28, 4.74, 34.59], [7.92, 2.52, 33.97], [4.54, 0.74, 33.53], [1.74, 2.72, 33.53], [3.98, 2.93, 33.09], [6.62, 0.7, 32.47], [7.56, 2.01, 32.43], [0.57, 1.77, 31.69], [6.84, 3.28, 31.68], [4.59, 3.77, 31.05], [5.98, 11.7, 30.34], [2.64, 3.29, 29.75], [4.79, 1.76, 29.76], [3.36, 2.01, 29.01], [5.23, 4.68, 28.94], [8.22, 2.86, 28.37], [6.01, 2.7, 27.96], [3.14, 4.73, 27.91], [3.76, 2.57, 27.5], [6.67, 0.77, 27.03], [0.19, 3.39, 26.85], [1.0, 2.14, 26.14], [7.19, 3.72, 26.13], [5.87, 5.46, 25.72], [1.57, 5.48, 46.91], [5.67, 7.72, 46.58], [7.94, 6.1, 46.58], [7.13, 7.37, 45.9], [8.05, 8.67, 45.72], [2.32, 6.54, 45.21], [7.27, 4.71, 44.78], [4.57, 6.62, 44.78], [6.75, 6.84, 44.36], [1.0, 4.67, 43.82], [1.93, 5.98, 43.68], [3.36, 5.72, 42.94], [1.21, 7.24, 42.94], [7.38, 7.73, 42.37], [0.38, 3.77, 41.66], [5.44, 7.26, 41.03], [7.6, 5.75, 41.02], [6.15, 5.99, 40.28], [8.02, 8.65, 40.24], [2.58, 6.9, 39.62], [0.33, 6.7, 39.18], [5.95, 8.68, 39.18], [6.51, 6.49, 38.75], [1.07, 4.75, 38.13], [2.94, 7.4, 38.09], [3.65, 6.13, 37.34], [1.49, 7.64, 37.34], [0.29, 9.62, 36.71], [1.69, 5.65, 36.01], [5.71, 7.64, 35.37], [7.87, 6.13, 35.37], [7.15, 7.4, 34.63], [8.09, 8.72, 34.59], [2.3, 6.49, 33.97], [7.35, 4.71, 33.53], [4.55, 6.69, 33.53], [6.79, 6.9, 33.09], [1.0, 4.67, 32.47], [1.94, 5.99, 32.43], [3.38, 5.75, 31.69], [1.22, 7.26, 31.68], [7.4, 7.74, 31.05], [0.39, 3.76, 30.37], [5.43, 7.27, 29.74], [7.59, 5.73, 29.79], [6.16, 5.99, 29.03], [7.99, 8.63, 28.89], [2.61, 6.89, 28.31], [0.38, 6.64, 27.96], [5.86, 8.66, 27.84], [6.55, 6.49, 27.51], [1.09, 4.71, 26.98], [2.92, 7.39, 26.75], [3.75, 6.16, 26.04], [1.45, 7.63, 26.07], [0.04, 9.29, 25.62]], "largest_force_eV_per_A": 0.055}, "notes_on_the_results": {"warnings": ["The joined cell has rearranged, moving an atom of H in RbH by 3.1 Å, and another search could end elsewhere."]}, "run_times": ["structure search with the learned potential PET-MAD and D3 (240 atoms): 536 s on 16 vCPUs (Intel Xeon).", "r²SCAN+rVV10 potentials and edges of a bulk crystal in our DFT code, 2 runs (2 to 28 atoms): 5 to 15 s each on 16 vCPUs (AMD EPYC).", "HSE06 band edges of a bulk crystal in our DFT code (2 atoms): 5 s on 16 vCPUs (AMD EPYC).", "HSE06 band edges of a bulk crystal in our DFT code (28 atoms): 21 s on 60 vCPUs (AMD EPYC).", "r²SCAN+rVV10 relaxation of a slab in our DFT code, 3 runs (72 to 240 atoms): 32 to 1,429 s each on 16 vCPUs (Intel Xeon).", "r²SCAN+rVV10 single point of a slab in our DFT code, 3 runs (72 to 240 atoms): 26 to 371 s each on 16 vCPUs (Intel Xeon)."]}